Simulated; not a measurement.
{"material": "C2/m As₂Te₃(001) on I4/mmm BaO₂(001)", "family": "junctions of semiconductors and insulators", "design": {"substrate": "BaO2", "film": "As2Te3", "fit": 1}, "method": "One abrupt interface between two stoichiometric slabs in vacuum, at 0 K, with the film strained to the substrate. Indices are on the axes of each space group's standard setting. Each crystal was relaxed beforehand in r²SCAN+rVV10 in VASP. The learned potential PET-MAD ranked its faces and endings, and with D3 chose the arrangement, and but for magnetic metals and some other magnets set the film's thinning and inner displacements and each slab's far face, which DFT holds as they are. r²SCAN+rVV10 in our DFT code (PAW, 480 eV, dipole correction) relaxed up to 6 Å on each side of the interface, and the same atoms of each slab alone, for up to three pairs of endings. The values are those of the pair with the highest work of separation less the cost of its two cuts, which is the potential's less what the bare slabs gain in DFT. Band edges are those of the unstrained bulk crystals in HSE06, plus any spin–orbit shift from r²SCAN in VASP, lined up by the atoms' potentials in each slab's middle, and followed to the interface along any field there.", "check_against_measurements": {"summary": "The valence offsets were compared with published measurements on 103 pairs, whatever face was measured, and the conduction offsets on 40, many of them derived from measured gaps. They were 0.91 and 0.93 eV off (root mean square). Half of the valence offsets were within 0.38 eV, but 19 missed by over 1 eV, and the worst by 3.9 eV. Sorted afterwards, those with a face that is said to be made neutral by a partly filled plane, or with a warning of a field, did no better than predicting no change, and those with a gap of over 6 eV were about 1.2 eV off. The work and the dipole are unchecked. About a fifth of the library was added after this comparison: most of its magnets, ordered alloys and semimetals, every crystal of over 24 atoms, and those with Pr, Nd or a noble gas.", "properties": {"valence offset": {"bar": "missed, with a mean error in a change of 0.92 eV, against a bar of 0.35 and 1.76 for predicting no change", "least_change_taken_as_resolved": "0.95 eV"}, "conduction offset": {"bar": "missed, with a mean error in a change of 0.70 eV, against a bar of 0.35 and 1.42 for predicting no change", "least_change_taken_as_resolved": "0.95 eV"}}}, "known_limit": "Our DFT code often warns that a k-mesh, which is shifted off Γ, lacks the crystal's symmetry. For 107 bulk crystals with that warning, the HSE06 gaps were within 0.1 eV of VASP's. Its effect on the slabs is untested.", "warnings": ["Spin–orbit coupling may close or invert As₂Te₃'s gap, which these edges don't allow for, so they may be out by a few tenths of an eV.", "Nothing tests how far the two crystals would react in time, or whether this interface could be grown. Other faces, endings or oxygen contents can give very different values."], "substrate": {"formula": "BaO2", "space_group": "I4/mmm", "lattice_lengths_A": [3.79, 3.79, 6.813], "face": "(001)", "cells_in_the_ending": 1, "outer_planes_before_relaxing": "O, Ba at 0.7 Å, O at 1.5 Å", "on_the_relaxed_bare_face": "each element's outermost atom lies at a depth of 0.0 Å for O and 0.8 Å for Ba", "hse06_gap_eV": 3.86, "r2scan_rvv10_gap_without_spin_orbit_coupling_eV": 2.68, "spin_orbit_coupling_included": true, "bare_ionisation_energy_eV": 5.54, "bare_electron_affinity_eV": 1.68}, "film": {"formula": "As2Te3", "space_group": "C2/m", "lattice_lengths_A": [14.653, 4.022, 10.022], "face": "(001)", "cells_in_the_ending": 1, "outer_planes_before_relaxing": "As, Te at 1.0 Å, Te at 1.5 Å, As at 3.0 Å", "on_the_relaxed_bare_face": "each element's outermost atom lies at a depth of 0.0 Å for As and 0.9 Å for Te", "note": "The lattice lengths are the unstrained crystal's, and the bare levels the strained film's.", "hse06_gap_eV": 0.67, "r2scan_rvv10_gap_without_spin_orbit_coupling_eV": 0.57, "spin_orbit_coupling_included": true, "bare_ionisation_energy_eV": 4.86, "bare_electron_affinity_eV": 4.19}, "fit": "3 cells of As₂Te₃(001) on 6 of BaO₂(001), with [1-10] along [100], in 86.2 Å² and 198 atoms; the film is strained by +1.6% and −4.0% in the plane and +1.4% along its normal", "values": {"valence_offset_eV": 1.02, "conduction_offset_eV": -2.17, "work_of_separation_J_per_m2": 0.34, "shortest_distance_across_A": 3.0, "interface_dipole_eV": 0.34, "alignment": "straddling (type I), with the lower conduction edge in As₂Te₃ and the higher valence edge in As₂Te₃"}, "standard_errors": {}, "definitions": {"valence_offset_eV": "The film's valence edge less the substrate's.", "conduction_offset_eV": "The film's conduction edge less the substrate's.", "work_of_separation_J_per_m2": "The energy to part the interface into two relaxed slabs, with the film still strained.", "shortest_distance_across_A": "The shortest distance between an atom of the substrate and one of the film.", "interface_dipole_eV": "How far joining raises the film's levels against the substrate's, from where a common vacuum level puts them."}, "search": ["the learned potential PET-MAD, with D3's dispersion, relaxed 32 placings, and has a work of separation of 0.34 J/m² for this one", "BaO₂ ends, before relaxing and in one cell of its face, in O, Ba at 0.7 Å, O at 1.5 Å", "As₂Te₃ ends, before relaxing and in one cell of its face, in As, Te at 1.0 Å, Te at 1.5 Å, As at 3.0 Å"], "other_endings": [], "bonding": "shortest distance across 3.00 Å (As–O, the film's atom first); contacts within 1.17 times their covalent radii and 0.7 Å of both atoms' shortest: As–Ba 3.5 per nm² at 3.36–3.59 Å, Te–Ba 2.3 per nm² at 3.97–4.11 Å", "structure": {"cell_A": [[-7.581, 0.0, 0.0], [-3.79, -11.371, 0.0], [0.0, 0.0, 64.0]], "symbols": "O Ba O O Ba O O Ba O O Ba O O Ba O O Ba O O Ba O O Ba O O Ba O O Ba O O Ba O O Ba O O Ba O O Ba O O Ba O O Ba O O Ba O O Ba O O Ba O O Ba O O Ba O O Ba O O Ba O O Ba O O Ba O O Ba O O Ba O O Ba O O Ba O O Ba O O Ba O O Ba O O Ba O O Ba O O Ba O O Ba O As Te Te As Te Te As Te Te As As Te Te As Te Te As Te Te As As Te Te As Te Te As Te Te As As Te Te As Te Te As Te Te As As Te Te As Te Te As Te Te As As Te Te As Te Te As Te Te As As Te Te As Te Te As Te Te As As Te Te As Te Te As Te Te As As Te Te As Te Te As Te Te As", "substrate_atoms": 108, "positions_from_the_learned_potential_A": [[-3.79, -3.8, 7.09], [-5.69, -5.7, 7.85], [-7.59, -7.59, 8.58], [-5.69, -5.68, 10.48], [-7.58, -7.59, 11.23], [-5.69, -5.69, 11.96], [-3.79, -3.79, 13.88], [-5.69, -5.69, 14.62], [-7.58, -7.58, 15.37], [-5.69, -5.69, 17.29], [-7.58, -7.58, 18.03], [-5.69, -5.69, 18.78], [-3.79, -3.79, 20.69], [-5.68, -5.69, 21.44], [-7.58, -7.59, 22.17], [-5.68, -5.67, 24.06], [-7.57, -7.58, 24.83], [-5.67, -5.66, 25.55], [-3.79, -0.01, 7.09], [-5.69, -1.91, 7.85], [-7.59, -3.8, 8.58], [-5.69, -1.89, 10.48], [-7.58, -3.8, 11.23], [-5.69, -1.9, 11.96], [-3.79, -0.0, 13.88], [-5.69, -1.9, 14.62], [-7.58, -3.79, 15.37], [-5.69, -1.9, 17.29], [-7.58, -3.79, 18.03], [-5.69, -1.9, 18.78], [-3.79, -0.0, 20.69], [-5.69, -1.9, 21.44], [-7.58, -3.79, 22.17], [-5.71, -1.88, 24.06], [-7.58, -3.79, 24.86], [-5.69, -1.88, 25.55], [-7.58, -3.8, 7.09], [-1.9, -5.7, 7.85], [-3.8, -7.59, 8.58], [-1.9, -5.68, 10.48], [-3.79, -7.59, 11.23], [-9.48, -5.69, 11.96], [-7.58, -3.79, 13.88], [-1.9, -5.69, 14.62], [-3.79, -7.58, 15.37], [-1.9, -5.69, 17.29], [-3.79, -7.58, 18.03], [-9.48, -5.69, 18.78], [-7.58, -3.79, 20.69], [-9.47, -5.69, 21.44], [-3.79, -7.57, 22.17], [-9.46, -5.69, 24.08], [-3.77, -7.58, 24.86], [-9.47, -5.68, 25.57], [-0.0, -0.01, 7.09], [-1.9, -1.91, 7.85], [-3.8, -3.8, 8.58], [-1.9, -1.89, 10.48], [-3.79, -3.8, 11.23], [-1.9, -1.9, 11.96], [-0.0, -0.0, 13.88], [-1.9, -1.9, 14.62], [-3.79, -3.79, 15.37], [-1.9, -1.9, 17.29], [-3.79, -3.79, 18.03], [-1.9, -1.9, 18.78], [-0.0, -0.0, 20.69], [-1.89, -1.9, 21.44], [-3.79, -3.78, 22.17], [-1.89, -1.89, 24.07], [-3.78, -3.79, 24.79], [-1.9, -1.89, 25.56], [-3.79, -7.59, 7.09], [-5.69, -9.49, 7.85], [-3.8, -0.01, 8.58], [-5.69, -9.47, 10.48], [-3.79, -0.01, 11.23], [-5.69, -9.48, 11.96], [-3.79, -7.58, 13.88], [-5.69, -9.48, 14.62], [-7.58, -11.37, 15.37], [-5.69, -9.48, 17.29], [-3.79, 0.0, 18.03], [-5.69, -9.48, 18.78], [-3.79, -7.58, 20.69], [-5.68, -9.48, 21.44], [-7.58, -11.37, 22.17], [-5.68, -9.46, 24.09], [-3.81, -0.0, 24.76], [-5.67, -9.48, 25.57], [-7.58, -7.59, 7.09], [-9.48, -9.49, 7.85], [-0.01, -0.01, 8.58], [-9.48, -9.47, 10.48], [-0.0, -0.01, 11.23], [-9.48, -9.48, 11.96], [-7.58, -7.58, 13.88], [-9.48, -9.48, 14.62], [-11.37, -11.37, 15.37], [-9.48, -9.48, 17.29], [0.0, 0.0, 18.03], [-9.48, -9.48, 18.78], [-7.58, -7.58, 20.69], [-9.48, -9.48, 21.44], [-3.79, -11.36, 22.17], [-9.48, -9.46, 24.08], [-0.01, -0.0, 24.88], [-9.46, -9.47, 25.57], [-5.47, -3.38, 56.91], [-7.8, -2.64, 56.04], [-3.82, -1.81, 55.46], [-7.68, -4.82, 54.07], [-2.48, -4.11, 52.93], [-6.09, -3.23, 52.3], [-0.91, -2.51, 51.17], [-3.45, -1.81, 49.7], [-8.29, -4.71, 49.22], [-3.04, -4.03, 48.19], [-6.31, -3.13, 46.89], [-1.06, -2.44, 45.87], [-4.63, -1.56, 45.39], [-8.44, -4.65, 43.91], [-3.26, -3.92, 42.79], [-6.85, -3.02, 42.17], [-1.68, -2.3, 41.04], [-4.22, -1.6, 39.57], [-9.06, -4.5, 39.09], [-3.81, -3.82, 38.06], [-7.08, -2.92, 36.76], [-1.83, -2.23, 35.74], [-6.66, -5.14, 35.26], [-1.63, -4.44, 33.78], [-4.0, -3.72, 32.62], [-7.62, -2.84, 32.03], [-2.4, -2.16, 30.88], [-5.03, -1.33, 29.55], [-2.3, -4.29, 28.89], [-4.67, -3.56, 28.12], [-6.73, -7.17, 56.91], [-9.06, -6.43, 56.04], [-5.08, -5.6, 55.46], [-8.95, -8.61, 54.07], [-3.75, -7.9, 52.93], [-7.36, -7.02, 52.3], [-2.17, -6.3, 51.17], [-4.71, -5.6, 49.7], [-9.56, -8.5, 49.22], [-4.31, -7.82, 48.19], [-7.58, -6.92, 46.89], [-2.32, -6.23, 45.87], [-5.9, -5.35, 45.39], [-9.7, -8.44, 43.91], [-4.52, -7.71, 42.79], [-8.12, -6.81, 42.17], [-2.94, -6.1, 41.04], [-5.48, -5.39, 39.57], [-10.32, -8.29, 39.09], [-5.07, -7.61, 38.06], [-8.34, -6.71, 36.76], [-3.09, -6.02, 35.74], [-7.93, -8.93, 35.26], [-2.89, -8.23, 33.78], [-5.28, -7.5, 32.63], [-8.91, -6.63, 32.0], [-3.7, -5.93, 30.86], [-6.35, -5.1, 29.53], [-3.66, -8.06, 28.8], [-6.05, -7.34, 28.09], [-7.99, -10.96, 56.91], [-10.33, -10.22, 56.04], [-6.35, -9.39, 55.46], [-6.42, -1.03, 54.07], [-1.22, -0.32, 52.93], [-8.62, -10.81, 52.3], [-3.44, -10.09, 51.17], [-5.97, -9.39, 49.7], [-7.03, -0.92, 49.22], [-1.78, -0.24, 48.19], [-8.84, -10.71, 46.89], [-3.59, -10.02, 45.87], [-7.16, -9.14, 45.39], [-7.18, -0.86, 43.91], [-2.0, -0.13, 42.79], [-9.38, -10.6, 42.17], [-4.2, -9.89, 41.04], [-6.74, -9.18, 39.57], [-7.8, -0.71, 39.09], [-2.55, -0.03, 38.06], [-9.61, -10.5, 36.76], [-4.35, -9.81, 35.74], [-5.4, -1.35, 35.26], [-0.37, -0.65, 33.78], [-6.53, -11.28, 32.62], [-10.18, -10.41, 32.01], [-4.98, -9.72, 30.87], [-7.64, -8.95, 29.56], [-1.02, -0.49, 28.88], [-7.19, -11.15, 28.12]], "relaxed_positions_A": [[-3.79, -3.8, 7.09], [-5.69, -5.7, 7.85], [-7.59, -7.59, 8.58], [-5.69, -5.68, 10.48], [-7.58, -7.59, 11.23], [-5.69, -5.69, 11.96], [-3.79, -3.79, 13.88], [-5.69, -5.69, 14.62], [-7.58, -7.58, 15.37], [-5.69, -5.69, 17.29], [-7.58, -7.58, 18.03], [-5.69, -5.69, 18.78], [-3.79, -3.79, 20.69], [-5.69, -5.68, 21.44], [-7.57, -7.59, 22.17], [-5.67, -5.68, 24.12], [-7.59, -7.58, 24.82], [-5.68, -5.64, 25.6], [-3.79, -0.01, 7.09], [-5.69, -1.91, 7.85], [-7.59, -3.8, 8.58], [-5.69, -1.89, 10.48], [-7.58, -3.8, 11.23], [-5.69, -1.9, 11.96], [-3.79, 0.0, 13.88], [-5.69, -1.9, 14.62], [-7.58, -3.79, 15.37], [-5.69, -1.9, 17.29], [-7.58, -3.79, 18.03], [-5.69, -1.9, 18.78], [-3.79, 0.0, 20.69], [-5.7, -1.89, 21.44], [-7.58, -3.79, 22.17], [-5.72, -1.88, 24.1], [-7.59, -3.78, 24.87], [-5.68, -1.88, 25.58], [-7.58, -3.8, 7.09], [-1.9, -5.7, 7.85], [-3.8, -7.59, 8.58], [-1.9, -5.68, 10.48], [-3.79, -7.59, 11.23], [-9.48, -5.69, 11.96], [-7.58, -3.79, 13.88], [-1.9, -5.69, 14.62], [-3.79, -7.58, 15.37], [-1.9, -5.69, 17.29], [-3.79, -7.58, 18.03], [-9.48, -5.69, 18.78], [-7.58, -3.79, 20.69], [-9.47, -5.69, 21.44], [-3.79, -7.57, 22.17], [-9.46, -5.69, 24.09], [-3.76, -7.57, 24.85], [-9.48, -5.66, 25.58], [-0.0, -0.01, 7.09], [-1.9, -1.91, 7.85], [-3.8, -3.8, 8.58], [-1.9, -1.89, 10.48], [-3.79, -3.8, 11.23], [-1.9, -1.9, 11.96], [0.0, 0.0, 13.88], [-1.9, -1.9, 14.62], [-3.79, -3.79, 15.37], [-1.9, -1.9, 17.29], [-3.79, -3.79, 18.03], [-1.9, -1.9, 18.78], [0.0, 0.0, 20.69], [-1.89, -1.89, 21.44], [-3.79, -3.78, 22.17], [-1.89, -1.88, 24.1], [-3.77, -3.78, 24.76], [-1.91, -1.88, 25.59], [-3.79, -7.59, 7.09], [-5.69, -9.49, 7.85], [-3.8, -0.01, 8.58], [-5.69, -9.47, 10.48], [-3.79, -0.01, 11.23], [-5.69, -9.48, 11.96], [-3.79, -7.58, 13.88], [-5.69, -9.48, 14.62], [-7.58, -11.37, 15.37], [-5.69, -9.48, 17.29], [-3.79, 0.0, 18.03], [-5.69, -9.48, 18.78], [-3.79, -7.58, 20.69], [-5.68, -9.47, 21.44], [-7.58, -11.37, 22.17], [-5.68, -9.45, 24.14], [-3.81, 0.01, 24.74], [-5.68, -9.47, 25.62], [-7.58, -7.59, 7.09], [-9.48, -9.49, 7.85], [-0.01, -0.01, 8.58], [-9.48, -9.47, 10.48], [-0.0, -0.01, 11.23], [-9.48, -9.48, 11.96], [-7.58, -7.58, 13.88], [-9.48, -9.48, 14.62], [-11.37, -11.37, 15.37], [-9.48, -9.48, 17.29], [0.0, 0.0, 18.03], [-9.48, -9.48, 18.78], [-7.58, -7.58, 20.69], [-9.48, -9.47, 21.44], [-3.79, -11.36, 22.18], [-9.49, -9.46, 24.1], [-0.0, 0.01, 24.9], [-9.46, -9.47, 25.59], [-5.57, -3.38, 56.86], [-7.9, -2.64, 55.99], [-3.92, -1.81, 55.41], [-7.78, -4.83, 54.01], [-2.58, -4.11, 52.88], [-6.19, -3.23, 52.24], [-1.01, -2.52, 51.12], [-3.55, -1.81, 49.64], [-8.39, -4.71, 49.16], [-3.14, -4.03, 48.13], [-6.41, -3.13, 46.83], [-1.16, -2.44, 45.81], [-4.73, -1.56, 45.34], [-8.54, -4.65, 43.85], [-3.36, -3.92, 42.74], [-6.95, -3.02, 42.11], [-1.78, -2.31, 40.99], [-4.31, -1.6, 39.51], [-9.16, -4.5, 39.04], [-3.91, -3.82, 38.0], [-7.18, -2.92, 36.7], [-1.93, -2.24, 35.68], [-6.76, -5.14, 35.21], [-1.73, -4.44, 33.72], [-4.07, -3.72, 32.5], [-7.67, -2.88, 32.03], [-2.41, -2.21, 30.78], [-5.0, -1.37, 29.52], [-2.28, -4.34, 28.85], [-4.66, -3.6, 28.06], [-6.83, -7.17, 56.86], [-9.16, -6.43, 55.99], [-5.18, -5.6, 55.41], [-9.04, -8.62, 54.01], [-3.85, -7.9, 52.88], [-7.46, -7.02, 52.24], [-2.27, -6.31, 51.12], [-4.81, -5.6, 49.64], [-9.65, -8.5, 49.16], [-4.41, -7.82, 48.13], [-7.68, -6.92, 46.83], [-2.42, -6.24, 45.81], [-6.0, -5.35, 45.34], [-9.8, -8.44, 43.85], [-4.62, -7.71, 42.74], [-8.22, -6.81, 42.11], [-3.04, -6.1, 40.99], [-5.58, -5.39, 39.51], [-10.42, -8.29, 39.04], [-5.17, -7.61, 38.0], [-8.44, -6.71, 36.7], [-3.19, -6.03, 35.68], [-8.03, -8.93, 35.21], [-2.99, -8.23, 33.72], [-5.34, -7.5, 32.51], [-8.94, -6.67, 32.02], [-3.69, -5.98, 30.78], [-6.29, -5.17, 29.51], [-3.58, -8.12, 28.78], [-5.96, -7.4, 28.02], [-8.09, -10.96, 56.86], [-10.43, -10.22, 55.99], [-6.45, -9.39, 55.41], [-6.52, -1.04, 54.01], [-1.32, -0.32, 52.88], [-8.72, -10.81, 52.24], [-3.54, -10.1, 51.12], [-6.07, -9.39, 49.64], [-7.13, -0.92, 49.16], [-1.88, -0.24, 48.13], [-8.94, -10.71, 46.83], [-3.69, -10.03, 45.81], [-7.26, -9.14, 45.34], [-7.28, -0.86, 43.85], [-2.1, -0.13, 42.74], [-9.48, -10.6, 42.11], [-4.3, -9.89, 40.99], [-6.84, -9.18, 39.51], [-7.9, -0.71, 39.04], [-2.65, -0.03, 38.0], [-9.71, -10.51, 36.7], [-4.45, -9.82, 35.68], [-5.5, -1.35, 35.21], [-0.46, -0.65, 33.72], [-6.59, -11.3, 32.5], [-10.21, -10.46, 32.02], [-4.97, -9.77, 30.81], [-7.56, -8.98, 29.53], [-0.99, -0.55, 28.84], [-7.15, -11.19, 28.07]], "largest_force_eV_per_A": 0.061}, "run_times": ["structure search with the learned potential PET-MAD and D3 (198 atoms): 686 s on 16 vCPUs (AMD EPYC).", "r²SCAN+rVV10 potentials and edges of a bulk crystal in our DFT code, 2 runs (3 to 10 atoms): 4 to 6 s each on 16 vCPUs (AMD EPYC, Intel Xeon).", "HSE06 band edges of a bulk crystal in our DFT code, 2 runs (3 to 10 atoms): 8 to 19 s each on 16 vCPUs (AMD EPYC).", "r²SCAN+rVV10 relaxation of a slab in our DFT code, 3 runs (90 to 198 atoms): 92 to 1,349 s each on 16 vCPUs (Intel Xeon).", "r²SCAN+rVV10 single point of a slab in our DFT code, 3 runs (90 to 198 atoms): 26 to 375 s each on 16 vCPUs (AMD EPYC, Intel Xeon)."]}